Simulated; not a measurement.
{"series": "Pd clusters on monolayer WSe₂", "what_changes": "the number of atoms", "about": "These values are gathered from the members' own records, and the series may have further members that aren't given here. A pair of members is compared in the methods that have both. The methods disagree on it if two put it in opposite orders, each by more than any stated margin, and it's otherwise too close to tell if one is within that margin. Signs are counted likewise. A percentage is null where the mean size is within the margin. Agreement between methods doesn't show that they're right.", "quantities": [{"quantity": "heaped less flat, for the whole cluster (positive if flat is lower), in eV", "methods_and_checks": ["Slab DFT in our DFT code, on the lowest flat and heaped clusters that a search with learned potentials and DFT found. Each semilocal method relaxed those, and any hybrid's or VASP's values are single points. A positive binding is a gain. One that breaks or much stretches a bond of the slab counts as reacted, and is used only where no other was found, or where most clusters react. A cluster is heaped if an atom sits on top of others, or stands over 1.2 Å above one and clearly further from the slab, so an upright one counts. Any other is called flat, and can be tilted, puckered or even three-dimensional. Either may be a saddle. This method missed our own marks against measurements. In r²SCAN+rVV10, dimers' binding on metals had a median error of 47% (0.09 eV; always guessing the measured median gives 34%), too strong in 6 of 14, with the right sign in 10 of 11 changes over 0.1 eV. Lone atoms' binding, nearly all on metals, had a median error of 26% (0.53 eV; always guessing the measured median gives 15%), too strong in 21 of 26, with the right sign in 48 of 62 changes over 0.1 eV. Whether the flat cluster of six is the lower gave the observed wetting in 50 of 59 pairs, and wrongly said 'wets' in 9 and 'does not wet' in 0, while guessing that metals alone are wetted gets 50. No nitride, silica or passivated face was among these. The search can miss a form's lowest cluster, and the slab, its mesh or a sheet's cell can be too small. A search of twice the effort from another seed, on 25 random pairs whose surface mostly stays intact, ended over 0.1 eV lower for 8 of 129 structures and as much higher for 1 (by at most 1.2 eV, or 11% of that one's binding against free atoms). It found 6 forms that the first hadn't, and missed 3. With a denser mesh (and a metal one layer thicker) or a wider sheet, the binding per atom of 12 clusters of four against free atoms moved by at most 0.09 eV (2%). Heaped less flat moved by at most 0.11 eV (10% of its mean size), but for one case whose new search missed the lowest heap, by 2.0 eV."], "members": [{"member": "2 atoms", "note": "Its own record lists doubts.", "r²SCAN+rVV10": 1.91, "PBEsol": 2.27, "rev-vdW-DF2": 1.76, "HSE06+D3(BJ)": 1.95}, {"member": "3 atoms", "note": "Its own record lists doubts.", "r²SCAN+rVV10": 0.94, "PBEsol": 1.08, "rev-vdW-DF2": 0.82}, {"member": "4 atoms", "note": "Its own record lists doubts.", "r²SCAN+rVV10": -0.19, "PBEsol": 0.1, "rev-vdW-DF2": -0.24, "HSE06+D3(BJ)": 0.2}, {"member": "5 atoms", "note": "Its own record lists doubts.", "r²SCAN+rVV10": -0.35, "PBEsol": -0.07, "rev-vdW-DF2": -0.41}, {"member": "6 atoms", "note": "Its own record lists doubts.", "r²SCAN+rVV10": -0.31, "PBEsol": 0.07, "rev-vdW-DF2": -0.43, "HSE06+D3(BJ)": 0.43}], "agreement": {"margin": 0.05, "all methods": {"on_each_member's_sign": {"agree": 3, "disagree": 2}, "on_each_pair's_order": {"agree": 8, "disagree": 1, "too_close_to_tell": 1}}, "PBEsol against r²SCAN+rVV10": {"on_each_member's_sign": {"agree": 3, "disagree": 2}, "on_each_pair's_order": {"agree": 8, "disagree": 0, "too_close_to_tell": 2}, "mean_difference": 0.29, "mean_absolute_difference_as_percent_of_the_mean_size": 39.2, "mean_absolute_difference_in_changes_between_members_as_percent_of_their_mean_size": 9.7}, "rev-vdW-DF2 against r²SCAN+rVV10": {"on_each_member's_sign": {"agree": 5, "disagree": 0}, "on_each_pair's_order": {"agree": 9, "disagree": 0, "too_close_to_tell": 1}, "mean_difference": -0.1, "mean_absolute_difference_as_percent_of_the_mean_size": 13.5, "mean_absolute_difference_in_changes_between_members_as_percent_of_their_mean_size": 4.5}, "HSE06+D3(BJ) against r²SCAN+rVV10": {"on_each_member's_sign": {"agree": 1, "disagree": 2}, "on_each_pair's_order": {"agree": 2, "disagree": 1}, "mean_difference": 0.39, "mean_absolute_difference_as_percent_of_the_mean_size": 48.5, "mean_absolute_difference_in_changes_between_members_as_percent_of_their_mean_size": 31.5}}}, {"quantity": "binding of the last atom, against a lone adatom, in eV", "methods_and_checks": ["Slab DFT in our DFT code, on the lowest flat and heaped clusters that a search with learned potentials and DFT found. Each semilocal method relaxed those, and any hybrid's or VASP's values are single points. A positive binding is a gain. One that breaks or much stretches a bond of the slab counts as reacted, and is used only where no other was found, or where most clusters react. A cluster is heaped if an atom sits on top of others, or stands over 1.2 Å above one and clearly further from the slab, so an upright one counts. Any other is called flat, and can be tilted, puckered or even three-dimensional. Either may be a saddle. This method missed our own marks against measurements. In r²SCAN+rVV10, dimers' binding on metals had a median error of 47% (0.09 eV; always guessing the measured median gives 34%), too strong in 6 of 14, with the right sign in 10 of 11 changes over 0.1 eV. Lone atoms' binding, nearly all on metals, had a median error of 26% (0.53 eV; always guessing the measured median gives 15%), too strong in 21 of 26, with the right sign in 48 of 62 changes over 0.1 eV. Whether the flat cluster of six is the lower gave the observed wetting in 50 of 59 pairs, and wrongly said 'wets' in 9 and 'does not wet' in 0, while guessing that metals alone are wetted gets 50. No nitride, silica or passivated face was among these. The search can miss a form's lowest cluster, and the slab, its mesh or a sheet's cell can be too small. A search of twice the effort from another seed, on 25 random pairs whose surface mostly stays intact, ended over 0.1 eV lower for 8 of 129 structures and as much higher for 1 (by at most 1.2 eV, or 11% of that one's binding against free atoms). It found 6 forms that the first hadn't, and missed 3. With a denser mesh (and a metal one layer thicker) or a wider sheet, the binding per atom of 12 clusters of four against free atoms moved by at most 0.09 eV (2%). Heaped less flat moved by at most 0.11 eV (10% of its mean size), but for one case whose new search missed the lowest heap, by 2.0 eV."], "members": [{"member": "2 atoms", "note": "Its own record lists doubts.", "r²SCAN+rVV10": 0.14, "PBEsol": 0.11, "rev-vdW-DF2": 0.13, "HSE06+D3(BJ)": 0.07}, {"member": "3 atoms", "note": "Its own record lists doubts.", "r²SCAN+rVV10": 0.56, "PBEsol": 0.49, "rev-vdW-DF2": 0.55}, {"member": "4 atoms", "note": "Its own record lists doubts.", "r²SCAN+rVV10": 0.68, "PBEsol": 0.38, "rev-vdW-DF2": 0.71}, {"member": "5 atoms", "note": "Its own record lists doubts.", "r²SCAN+rVV10": 0.78, "PBEsol": 0.6, "rev-vdW-DF2": 0.79}, {"member": "6 atoms", "note": "Its own record lists doubts.", "r²SCAN+rVV10": 0.78, "PBEsol": 0.74, "rev-vdW-DF2": 0.77}], "agreement": {"margin": 0.05, "all methods": {"on_each_member's_sign": {"agree": 5, "disagree": 0}, "on_each_pair's_order": {"agree": 8, "disagree": 1, "too_close_to_tell": 1}}, "PBEsol against r²SCAN+rVV10": {"on_each_member's_sign": {"agree": 5, "disagree": 0}, "on_each_pair's_order": {"agree": 8, "disagree": 1, "too_close_to_tell": 1}, "mean_difference": -0.124, "mean_absolute_difference_as_percent_of_the_mean_size": 21.1, "mean_absolute_difference_in_changes_between_members_as_percent_of_their_mean_size": 45.3}, "rev-vdW-DF2 against r²SCAN+rVV10": {"on_each_member's_sign": {"agree": 5, "disagree": 0}, "on_each_pair's_order": {"agree": 9, "disagree": 0, "too_close_to_tell": 1}, "mean_difference": 0.002, "mean_absolute_difference_as_percent_of_the_mean_size": 2.4, "mean_absolute_difference_in_changes_between_members_as_percent_of_their_mean_size": 6.7}}}, {"quantity": "energy per atom over the bulk metal, in eV", "methods_and_checks": ["Slab DFT in our DFT code, on the lowest flat and heaped clusters that a search with learned potentials and DFT found. Each semilocal method relaxed those, and any hybrid's or VASP's values are single points. A positive binding is a gain. One that breaks or much stretches a bond of the slab counts as reacted, and is used only where no other was found, or where most clusters react. A cluster is heaped if an atom sits on top of others, or stands over 1.2 Å above one and clearly further from the slab, so an upright one counts. Any other is called flat, and can be tilted, puckered or even three-dimensional. Either may be a saddle. This method missed our own marks against measurements. In r²SCAN+rVV10, dimers' binding on metals had a median error of 47% (0.09 eV; always guessing the measured median gives 34%), too strong in 6 of 14, with the right sign in 10 of 11 changes over 0.1 eV. Lone atoms' binding, nearly all on metals, had a median error of 26% (0.53 eV; always guessing the measured median gives 15%), too strong in 21 of 26, with the right sign in 48 of 62 changes over 0.1 eV. Whether the flat cluster of six is the lower gave the observed wetting in 50 of 59 pairs, and wrongly said 'wets' in 9 and 'does not wet' in 0, while guessing that metals alone are wetted gets 50. No nitride, silica or passivated face was among these. The search can miss a form's lowest cluster, and the slab, its mesh or a sheet's cell can be too small. A search of twice the effort from another seed, on 25 random pairs whose surface mostly stays intact, ended over 0.1 eV lower for 8 of 129 structures and as much higher for 1 (by at most 1.2 eV, or 11% of that one's binding against free atoms). It found 6 forms that the first hadn't, and missed 3. With a denser mesh (and a metal one layer thicker) or a wider sheet, the binding per atom of 12 clusters of four against free atoms moved by at most 0.09 eV (2%). Heaped less flat moved by at most 0.11 eV (10% of its mean size), but for one case whose new search missed the lowest heap, by 2.0 eV."], "members": [{"member": "2 atoms", "note": "Its own record lists doubts.", "r²SCAN+rVV10": 2.12, "PBEsol": 2.0, "rev-vdW-DF2": 1.99}, {"member": "3 atoms", "note": "Its own record lists doubts.", "r²SCAN+rVV10": 1.96, "PBEsol": 1.85, "rev-vdW-DF2": 1.83}, {"member": "4 atoms", "note": "Its own record lists doubts.", "r²SCAN+rVV10": 1.84, "PBEsol": 1.81, "rev-vdW-DF2": 1.71}, {"member": "5 atoms", "note": "Its own record lists doubts.", "r²SCAN+rVV10": 1.76, "PBEsol": 1.74, "rev-vdW-DF2": 1.62}, {"member": "6 atoms", "note": "Its own record lists doubts.", "r²SCAN+rVV10": 1.7, "PBEsol": 1.67, "rev-vdW-DF2": 1.57}], "agreement": {"margin": 0.04, "all methods": {"on_each_member's_sign": {"agree": 5, "disagree": 0}, "on_each_pair's_order": {"agree": 9, "disagree": 0, "too_close_to_tell": 1}}, "PBEsol against r²SCAN+rVV10": {"on_each_member's_sign": {"agree": 5, "disagree": 0}, "on_each_pair's_order": {"agree": 9, "disagree": 0, "too_close_to_tell": 1}, "mean_difference": -0.062, "mean_absolute_difference_as_percent_of_the_mean_size": 3.3, "mean_absolute_difference_in_changes_between_members_as_percent_of_their_mean_size": 26.9}, "rev-vdW-DF2 against r²SCAN+rVV10": {"on_each_member's_sign": {"agree": 5, "disagree": 0}, "on_each_pair's_order": {"agree": 10, "disagree": 0}, "mean_difference": -0.132, "mean_absolute_difference_as_percent_of_the_mean_size": 7.0, "mean_absolute_difference_in_changes_between_members_as_percent_of_their_mean_size": 1.9}}}]}